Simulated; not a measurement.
{"series": "Local modes of B_Si–v_Si(0) across hosts", "what_changes": "the host", "about": "These values are gathered from the members' own records, and the series may have further members that aren't given here. A pair of members is compared in the methods that have both. The methods disagree on it if two put it in opposite orders, each by more than any stated margin, and it's otherwise too close to tell if one is within that margin. Signs are counted likewise. A percentage is null where the mean size is within the margin. Agreement between methods doesn't show that they're right.", "quantities": [{"quantity": "the harmonic wavenumber of the highest local vibrational mode of the defect's light atoms and their neighbours, in cm⁻¹", "methods_and_checks": ["Plane-wave PAW DFT in VASP, by finite displacements, in cells of 64 to 224 sites. Each method relaxes the defect itself, on one fixed lattice. A mode counts as local only outside the host's phonon bands, so a defect with none may still vibrate faster than one whose mode lies in a gap between them. Another method's value is for the mode that is highest in r²SCAN, though it may not be that method's own highest. It's r²SCAN's value times their ratio, which may be from a smaller cell or fewer k-points. A small v is a vacancy. For modes of heavier atoms, r²SCAN passed a check against 45 measured lines in semiconductors, with none in an oxide. It found no mode for one. Its harmonic values of the rest were 2.0% off on average and 9% at worst, and its changes between defects in one host were 8% off, with the right sign in 269 of the 270 that were over 3%. HSE06 was about 2% off, and PBEsol and RPBE 3 to 4% too low."], "members": [{"member": "SiGe, ordered as zinc blende (the real alloy is random)", "note": "In r²SCAN it lies 37% above the host's phonon bands. The light atom with the largest share is B (92%), which is nearest to Ge at 2.10 Å and Ge at 2.14 Å. It's sensitive to the cell's size.", "r²SCAN": 568.0, "PBEsol": 563.0, "RPBE": 562.0}, {"member": "silicon", "note": "In r²SCAN it lies 34% above the host's phonon bands. The light atom with the largest share is B (78%), which is nearest to Si at 2.03 Å and Si at 2.03 Å.", "r²SCAN": 695.0, "HSE06": 706.0, "PBEsol": 697.0, "RPBE": 701.0}], "agreement": {"margin": 10.0, "all methods": {"on_each_member's_sign": {"agree": 2, "disagree": 0}, "on_each_pair's_order": {"agree": 1, "disagree": 0}}, "PBEsol against r²SCAN": {"on_each_member's_sign": {"agree": 2, "disagree": 0}, "on_each_pair's_order": {"agree": 1, "disagree": 0}, "mean_difference": -1.5, "mean_absolute_difference_as_percent_of_the_mean_size": 0.6, "mean_absolute_difference_in_changes_between_members_as_percent_of_their_mean_size": 5.5}, "RPBE against r²SCAN": {"on_each_member's_sign": {"agree": 2, "disagree": 0}, "on_each_pair's_order": {"agree": 1, "disagree": 0}, "mean_difference": 0.0, "mean_absolute_difference_as_percent_of_the_mean_size": 1.0, "mean_absolute_difference_in_changes_between_members_as_percent_of_their_mean_size": 9.4}}}]}